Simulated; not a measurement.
{"series": "Reactions of Cu(hfac)(cod) in the gas: exchange at Cu–hfac", "what_changes": "the other molecule", "about": "These values are gathered from the members' own records, and the series may have further members that aren't given here. A pair of members is compared in the methods that have both. The methods disagree on it if two put it in opposite orders, each by more than any stated margin, and it's otherwise too close to tell if one is within that margin. Signs are counted likewise. A percentage is null where the mean size is within the margin. Agreement between methods doesn't show that they're right.", "quantities": [{"quantity": "the reaction's enthalpy at 298 K, in kJ/mol", "methods_and_checks": ["Single points in def2-TZVPD in PySCF, on ωB97X-D3(BJ) structures (or in a few cases ωB97X-V's) that the learned potential OrbMol-v2 proposed, with harmonic thermal terms. Each is one reaction of free molecules in the gas, which was listed by rule, and the pair may react faster in another way. Against measurements on small molecules, ωB97M-V missed three of our five marks. Its reaction enthalpies are off by 7 kJ/mol on average (8%) in 27 cases with no transition metal, which passed, and by 20 (24%) in 14 with one, which missed. Its 16 rates of abstraction are off threefold on average, which passed. Its 12 other rates are off twentyfold, and their changes between like cases by 106%, which missed. The worst are its only two of transition metals: Ti(NMe2)4 with NH3 is ten million times too slow, for no known reason, and Fe(CO)4 with H2, which changes spin, 20,000 times too fast. Its 20 activation energies are off by 7 kJ/mol (42%), which missed. In that order CCSD(T), which lacks that Ti case, is off by 6%, 16%, elevenfold, eightfold and 21%. Four more cases have no calculated rate. Nearly all the rates are of silanes and germanes, and none is of Mo, W, Ru, Rh or Ir, nor of an exchange between centres, a silylation, an addition to an oxo or a transfer of O."], "members": [{"member": "Cu(hfac)(cod) + AlH3 → CuH(cod) + AlH2(hfac) (cod is 1,5-cyclooctadiene, C8H12) (hfac is hexafluoroacetylacetonate, C5HO2F6)", "note": "Its own record has doubts.", "ωB97M-V": -59.5, "PW6B95-D3(BJ)": -61.2, "PBE0-D3(BJ)": -56.9, "r²SCAN-D4": -53.0}, {"member": "Cu(hfac)(cod) + BH3 → CuH(cod) + BH2OC(CF3)(CHC(CF3)(O)) (cod is 1,5-cyclooctadiene, C8H12) (hfac is hexafluoroacetylacetonate, C5HO2F6)", "ωB97M-V": 29.1, "PW6B95-D3(BJ)": 24.4, "PBE0-D3(BJ)": 24.9, "r²SCAN-D4": 38.1}, {"member": "Cu(hfac)(cod) + CH3OH → Cu(CH3O)(cod) + Hhfac (cod is 1,5-cyclooctadiene, C8H12) (hfac is hexafluoroacetylacetonate, C5HO2F6)", "ωB97M-V": 149.4, "PW6B95-D3(BJ)": 147.6, "PBE0-D3(BJ)": 144.4, "r²SCAN-D4": 146.7}, {"member": "Cu(hfac)(cod) + HCl → Cu(cod)Cl + Hhfac (cod is 1,5-cyclooctadiene, C8H12) (hfac is hexafluoroacetylacetonate, C5HO2F6)", "ωB97M-V": 21.2, "PW6B95-D3(BJ)": 20.0, "PBE0-D3(BJ)": 16.8, "r²SCAN-D4": 33.0}, {"member": "Cu(hfac)(cod) + HI → Cu(cod)I + Hhfac (cod is 1,5-cyclooctadiene, C8H12) (hfac is hexafluoroacetylacetonate, C5HO2F6)", "ωB97M-V": -11.3, "PW6B95-D3(BJ)": -13.2, "PBE0-D3(BJ)": -17.6, "r²SCAN-D4": 5.9}, {"member": "Cu(hfac)(cod) + SiH4 → Cu(SiH3)(cod) + Hhfac (cod is 1,5-cyclooctadiene, C8H12) (hfac is hexafluoroacetylacetonate, C5HO2F6)", "ωB97M-V": 144.2, "PW6B95-D3(BJ)": 141.6, "PBE0-D3(BJ)": 135.1, "r²SCAN-D4": 160.0}], "agreement": {"margin": 4.0, "all methods": {"on_each_member's_sign": {"agree": 5, "disagree": 1}, "on_each_pair's_order": {"agree": 14, "disagree": 1}}, "PW6B95-D3(BJ) against ωB97M-V": {"on_each_member's_sign": {"agree": 6, "disagree": 0}, "on_each_pair's_order": {"agree": 15, "disagree": 0}, "mean_difference": -2.32, "mean_absolute_difference_as_percent_of_the_mean_size": 3.4, "mean_absolute_difference_in_changes_between_members_as_percent_of_their_mean_size": 1.3}, "PBE0-D3(BJ) against ωB97M-V": {"on_each_member's_sign": {"agree": 6, "disagree": 0}, "on_each_pair's_order": {"agree": 15, "disagree": 0}, "mean_difference": -4.4, "mean_absolute_difference_as_percent_of_the_mean_size": 7.6, "mean_absolute_difference_in_changes_between_members_as_percent_of_their_mean_size": 4.3}, "r²SCAN-D4 against ωB97M-V": {"on_each_member's_sign": {"agree": 5, "disagree": 1}, "on_each_pair's_order": {"agree": 14, "disagree": 1}, "mean_difference": 9.6, "mean_absolute_difference_as_percent_of_the_mean_size": 15.2, "mean_absolute_difference_in_changes_between_members_as_percent_of_their_mean_size": 8.6}}}, {"quantity": "the enthalpy of the fastest path's highest saddle over the free reactants at 298 K, in kJ/mol", "methods_and_checks": ["Single points in def2-TZVPD in PySCF, on ωB97X-D3(BJ) structures (or in a few cases ωB97X-V's) that the learned potential OrbMol-v2 proposed, with harmonic thermal terms. Each is one reaction of free molecules in the gas, which was listed by rule, and the pair may react faster in another way. Against measurements on small molecules, ωB97M-V missed three of our five marks. Its reaction enthalpies are off by 7 kJ/mol on average (8%) in 27 cases with no transition metal, which passed, and by 20 (24%) in 14 with one, which missed. Its 16 rates of abstraction are off threefold on average, which passed. Its 12 other rates are off twentyfold, and their changes between like cases by 106%, which missed. The worst are its only two of transition metals: Ti(NMe2)4 with NH3 is ten million times too slow, for no known reason, and Fe(CO)4 with H2, which changes spin, 20,000 times too fast. Its 20 activation energies are off by 7 kJ/mol (42%), which missed. In that order CCSD(T), which lacks that Ti case, is off by 6%, 16%, elevenfold, eightfold and 21%. Four more cases have no calculated rate. Nearly all the rates are of silanes and germanes, and none is of Mo, W, Ru, Rh or Ir, nor of an exchange between centres, a silylation, an addition to an oxo or a transfer of O."], "members": [{"member": "Cu(hfac)(cod) + AlH3 → CuH(cod) + AlH2(hfac) (cod is 1,5-cyclooctadiene, C8H12) (hfac is hexafluoroacetylacetonate, C5HO2F6)", "note": "Its own record has doubts.", "ωB97M-V": -125.0, "PW6B95-D3(BJ)": -131.3, "PBE0-D3(BJ)": -126.7, "r²SCAN-D4": -119.0}, {"member": "Cu(hfac)(cod) + BH3 → CuH(cod) + BH2OC(CF3)(CHC(CF3)(O)) (cod is 1,5-cyclooctadiene, C8H12) (hfac is hexafluoroacetylacetonate, C5HO2F6)", "ωB97M-V": 71.5, "PW6B95-D3(BJ)": 72.6, "PBE0-D3(BJ)": 77.3, "r²SCAN-D4": 84.1}, {"member": "Cu(hfac)(cod) + HI → Cu(cod)I + Hhfac (cod is 1,5-cyclooctadiene, C8H12) (hfac is hexafluoroacetylacetonate, C5HO2F6)", "ωB97M-V": 8.7, "PW6B95-D3(BJ)": 5.1, "PBE0-D3(BJ)": 4.5, "r²SCAN-D4": 14.7}, {"member": "Cu(hfac)(cod) + SiH4 → Cu(SiH3)(cod) + Hhfac (cod is 1,5-cyclooctadiene, C8H12) (hfac is hexafluoroacetylacetonate, C5HO2F6)", "ωB97M-V": 122.0, "PW6B95-D3(BJ)": 120.0, "PBE0-D3(BJ)": 103.7, "r²SCAN-D4": 105.7}], "agreement": {"margin": 4.0, "all methods": {"on_each_member's_sign": {"agree": 4, "disagree": 0}, "on_each_pair's_order": {"agree": 6, "disagree": 0}}, "PW6B95-D3(BJ) against ωB97M-V": {"on_each_member's_sign": {"agree": 4, "disagree": 0}, "on_each_pair's_order": {"agree": 6, "disagree": 0}, "mean_difference": -2.7, "mean_absolute_difference_as_percent_of_the_mean_size": 4.0, "mean_absolute_difference_in_changes_between_members_as_percent_of_their_mean_size": 3.0}, "PBE0-D3(BJ) against ωB97M-V": {"on_each_member's_sign": {"agree": 4, "disagree": 0}, "on_each_pair's_order": {"agree": 6, "disagree": 0}, "mean_difference": -4.6, "mean_absolute_difference_as_percent_of_the_mean_size": 9.2, "mean_absolute_difference_in_changes_between_members_as_percent_of_their_mean_size": 9.3}, "r²SCAN-D4 against ωB97M-V": {"on_each_member's_sign": {"agree": 4, "disagree": 0}, "on_each_pair's_order": {"agree": 6, "disagree": 0}, "mean_difference": 2.07, "mean_absolute_difference_as_percent_of_the_mean_size": 12.5, "mean_absolute_difference_in_changes_between_members_as_percent_of_their_mean_size": 10.8}}}]}